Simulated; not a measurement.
{"subject": "Segregation of Bi to the Σ5 (310)[001] symmetric tilt boundary of Au (fcc)", "series": ["Guests at the Σ5 (310)[001] symmetric tilt boundary of Au (fcc), in which the guest changes", "Bi at the grain boundaries of Au (fcc), in which the boundary changes", "Bi at the Σ5 (310)[001] symmetric tilt boundary of fcc metals, in which the host changes"], "method": "Plane-wave PAW r²SCAN, at a cutoff of 420 eV, with no spin–orbit coupling, zero-point energy or entropy. The periodic cell has 74 sites and one guest for every 0.54 nm² of the boundary, 7.7 Å from its images. Its size is fixed, and its second boundary, whose atoms are held, is 12.4 Å away. The learned potential PET-MAD proposed forms at the boundary from 40 starts. r²SCAN relaxed 7 of those forms, mostly the likeliest to be lowest. The perfect crystal, in a cell of 108 sites, was searched likewise. The starts had the guest both on sites and in holes, and an atom that it replaces goes to the perfect crystal. The boundary has more symmetry than the whole cell, so some of the forms that were relaxed may be near copies. Only the lowest of any that match is listed. A guest beside a vacancy wasn't tried, and a large one may lie lower there. Relaxations ran to 0.015 eV/Å, looser than the program's default, on 6 k-points with a Gaussian smearing of 0.25 eV. Each energy is a single point on 43 k-points, at a smearing of 0.15 eV, with a search for lower electronic states, extrapolated to no smearing. In those the program solves a few k-points and interpolates to the rest, which isn't its default, and the search's trials take a coarser mesh. The other cells' meshes are about as dense. The other methods are such single points on r²SCAN's lowest structures, scaled to their own volume of Au: PBEsol (330 eV, lengths × 0.9893) and RPBE (330 eV, lengths × 1.0183). Neighbours are an element's atoms up to 1.25 times as far as its nearest. A segregation energy is a form's energy less that of the guest's lowest form in the perfect crystal, so a negative one means that the boundary binds it. Whether the guest would dissolve or precipitate isn't tested.", "known_errors": "In our tests on 14 cases in metals, twice the area moved the lowest segregation energy by 0.04 eV on average (6% of the mean size, and at most 0.20 eV), and the change in the work of separation by 0.05 eV on average (5% of the mean size, and at most 0.39 eV). Harder searches on other potentials found a form over 0.05 eV lower, in the bulk or at the boundary, in none of 40 random cases, and on the faces in 1 of 40.", "lab_check": "This sort missed its lab check, of segregation energies in metals. Differences between guests' enthalpies in one metal were off by 0.43 eV, or 139% of their measured size. The median of three of our higher-energy boundaries stood for a polycrystal. Ours is the lowest site's energy at 0 K, while a measurement is made hot, and averages over many sites.", "clean_boundary": {"method": "r²SCAN", "crystal": "fcc", "sigma": 5, "disorientation_deg": 36.87, "energy_J_m2": 0.393, "excess_volume_A": 0.33, "work_of_separation_J_m2": 1.78, "roomiest_hole_radius_A": 2.22, "roomiest_hole_radius_in_the_bulk_A": 2.06, "repeat_in_coincidence_cells": 2, "found_by": "A search of 6,749 trials on interatomic potentials, ranked by the learned PET-MAD, varied the grains' slide, the boundary's number of atoms and its repeat, at the crystal's composition. r²SCAN relaxed the lowest candidates, and this is the lowest of those that ended soundly, or the simplest that ties with it. Another form lies within 3% of its energy."}, "in_the_perfect_crystal": [{"form": "in place of Au", "r²SCAN": {"site_without_the_guest": {"neighbours": "12 Au at a mean 2.92 Å", "Voronoi_volume_A3": 17.5}, "guest_to_neighbours_A": {"Au": [3.0, 3.0, 3.0, 3.0, 3.0, 3.0, 3.0, 3.0, 3.0, 3.0, 3.0, 3.0]}, "guest_Voronoi_volume_A3": 19.1, "largest_move_of_the_host_A": 0.09, "guest_Bader_charge_e": 0.8}}], "at_the_boundary": [{"form": "in place of Au, 1.4 Å from the plane", "r²SCAN": {"site_without_the_guest": {"neighbours": "11 Au at a mean 2.94 Å", "Voronoi_volume_A3": 19.0}, "guest_off_that_site_A": 0.65, "guest_to_neighbours_A": {"Au": [2.93, 2.94, 2.95, 2.95, 3.01, 3.01, 3.03, 3.38, 3.4, 3.41, 3.51, 3.52, 3.58]}, "guest_Voronoi_volume_A3": 22.0, "largest_move_of_the_host_A": 1.28, "guest_Bader_charge_e": 0.83, "segregation_energy_eV": -0.91}}, {"form": "in place of Au, 0.4 Å from the plane (the roomiest site)", "r²SCAN": {"site_without_the_guest": {"neighbours": "10 Au at a mean 2.99 Å", "Voronoi_volume_A3": 20.1}, "guest_to_neighbours_A": {"Au": [2.93, 2.94, 2.95, 2.95, 3.0, 3.01, 3.07, 3.37, 3.4, 3.42, 3.48, 3.49, 3.53]}, "guest_Voronoi_volume_A3": 22.0, "largest_move_of_the_host_A": 0.19, "guest_Bader_charge_e": 0.83, "segregation_energy_eV": -0.9}}, {"form": "in place of Au, 1.3 Å from the plane", "r²SCAN": {"site_without_the_guest": {"neighbours": "10 Au at a mean 2.87 Å", "Voronoi_volume_A3": 18.7}, "guest_off_that_site_A": 0.44, "guest_to_neighbours_A": {"Au": [2.79, 2.85, 2.85, 3.01, 3.04, 3.16, 3.17, 3.18, 3.19, 3.31]}, "guest_Voronoi_volume_A3": 21.5, "largest_move_of_the_host_A": 0.59, "guest_Bader_charge_e": 0.83, "segregation_energy_eV": -0.61}}, {"form": "in place of Au, 0.4 Å from the plane", "r²SCAN": {"site_without_the_guest": {"neighbours": "10 Au at a mean 2.88 Å", "Voronoi_volume_A3": 18.1}, "guest_off_that_site_A": 0.75, "guest_to_neighbours_A": {"Au": [2.83, 2.83, 2.86, 2.86, 2.93, 2.94, 3.06, 3.08, 3.48]}, "guest_Voronoi_volume_A3": 21.2, "largest_move_of_the_host_A": 0.96, "guest_Bader_charge_e": 0.79, "segregation_energy_eV": -0.54}}, {"form": "in place of Au, 0.4 Å from the plane", "r²SCAN": {"site_without_the_guest": {"neighbours": "10 Au at a mean 2.88 Å", "Voronoi_volume_A3": 18.1}, "guest_off_that_site_A": 0.75, "guest_to_neighbours_A": {"Au": [2.83, 2.83, 2.86, 2.87, 2.93, 2.95, 3.06, 3.08, 3.49, 3.53]}, "guest_Voronoi_volume_A3": 21.2, "largest_move_of_the_host_A": 0.97, "guest_Bader_charge_e": 0.79, "segregation_energy_eV": -0.54}}, {"form": "in place of Au, 2.9 Å from the plane (the tightest site)", "r²SCAN": {"site_without_the_guest": {"neighbours": "10 Au at a mean 2.82 Å", "Voronoi_volume_A3": 17.2}, "guest_to_neighbours_A": {"Au": [2.81, 2.82, 2.84, 2.9, 2.91, 2.92, 3.01, 3.01, 3.05, 3.05, 3.46]}, "guest_Voronoi_volume_A3": 19.1, "largest_move_of_the_host_A": 0.58, "guest_Bader_charge_e": 0.79, "segregation_energy_eV": 0.02}}], "lowest_form": {"segregation_energy_eV": {"r²SCAN": -0.91, "PBEsol": -1.03, "RPBE": -0.76}, "agreement": "The methods agree on the sign. In r²SCAN, PBEsol and RPBE the boundary binds the guest. They span 0.27 eV, or 26% of the largest."}, "cohesion": {"method": "The cell is parted at the weakest cut that was found for the clean boundary (others may be as weak) by 13 Å of vacuum, with a dipole correction, and relaxed. The change in the work of separation is the guest's energy on the faces less that in its lowest form at the boundary (Rice and Wang's measure), so a positive one strengthens it and a negative one embrittles it. This is ideal brittle parting, with no plasticity, and it matters only as far as the guest gathers there. r²SCAN relaxed 5 of the potential's forms on the faces.", "lab_check": "This sort passed its lab check, of the sign of a guest's effect on cohesion in metals. Most of those measurements are loose, and the size of the change is unchecked.", "with_the_guest_in_its_lowest_form_on_or_just_under_either_face": {"form": "in place of Au, 0.4 Å beyond the outermost plane of a face", "r²SCAN": {"site_without_the_guest": {"neighbours": "6 Au at a mean 2.79 Å"}, "guest_off_that_site_A": 0.37, "guest_to_neighbours_A": {"Au": [2.89, 2.89, 2.92, 2.93, 2.98, 3.05]}, "largest_move_of_the_host_A": 0.11, "guest_Bader_charge_e": 0.58, "change_in_work_function_eV": -0.54, "segregation_energy_eV": -1.69}, "change_in_work_of_separation_eV_per_guest": {"r²SCAN": -0.79, "PBEsol": -0.7, "RPBE": -0.43}, "at_this_coverage": {"r²SCAN": {"J_m2": -0.24, "percent_of_the_clean_work": -13.2}}, "agreement": "The methods agree on the sign. In r²SCAN, PBEsol and RPBE it lowers the work of separation of the boundary. They span 0.36 eV, or 46% of the largest."}, "with_the_guest_left_where_that_cut_finds_it": "That cut misses the guest, which stays 3.4 Å under a face."}, "structure": {"about": "The lowest form at the boundary, relaxed in r²SCAN, in Å, from the guest outwards. The boundary is normal to z.", "cell": [[4.124, 6.521, 0.0], [-4.124, 6.521, 0.0], [0.0, 0.0, 24.782]], "atoms": "Bi 0.00 0.00 0.00; Au -2.06 1.57 -1.38; Au 2.07 1.57 -1.38; Au 1.55 2.05 1.44; Au -1.55 2.05 1.45; Au -2.01 -2.23 -0.09; Au 2.02 -2.23 -0.09; Au 0.01 -2.24 2.04; Au 0.00 0.91 -3.25; Au -2.07 -0.41 2.67; Au 2.09 -0.40 2.66; Au -2.05 -1.03 -2.66; Au 2.06 -1.04 -2.66; Au 0.00 -2.95 -2.02; Au 0.01 1.41 3.58; Au 0.00 3.48 -1.93; Au 0.00 -4.48 0.44; Au 0.01 -1.16 4.67; Au 0.01 4.48 1.78; Au 0.01 -1.68 -4.60; Au -2.05 2.89 -3.95; Au 2.06 2.89 -3.95; Au -2.08 -3.05 3.88; Au 2.10 -3.05 3.88; Au -2.05 0.25 -5.23; Au 2.07 0.26 -5.23; Au -2.13 0.88 5.30; Au 2.15 0.88 5.31; Au 0.00 -4.99 3.22; Au 0.01 6.07 -0.70; Au 0.01 2.23 -5.89; Au 0.01 -5.62 -3.32; Au 0.01 2.87 5.95; Au 0.01 4.82 -4.60; Au 0.01 -3.69 5.92; Au -2.05 -1.73 6.55; Au 2.07 -1.73 6.55; Au 0.01 5.41 4.57; Au 0.01 -0.41 -7.17; Au 0.01 0.25 7.19; Au -2.07 -2.36 -6.56; Au 2.09 -2.36 -6.56; Au 0.01 -4.30 -5.87; Au -2.07 1.54 -7.78; Au 2.09 1.54 -7.78; Au -2.04 2.21 7.89; Au 2.07 2.21 7.89; Au 0.01 -2.35 8.53; Au 0.02 -3.06 -8.45; Au 0.01 3.53 -8.63; Au -1.98 -0.40 9.14; Au 2.00 -0.40 9.14; Au -2.15 -1.00 -9.10; Au 2.17 -1.00 -9.10; Au 0.01 4.12 8.49; Au 0.01 6.13 -7.21; Au 0.01 -6.31 7.24; Au 0.02 0.93 -9.71; Au 0.01 1.56 9.88; Au -2.20 2.56 -10.37; Au 2.23 2.56 -10.36; Au 0.02 -4.90 9.75; Au 0.01 -1.56 -10.82; Au 2.11 -3.01 10.54; Au -2.09 -3.01 10.55; Au 0.02 -1.04 11.21; Au -2.07 0.84 11.83; Au 2.10 0.84 11.83; Au -2.61 -1.64 -11.77; Au 2.62 -1.64 -11.78; Au 0.01 -6.04 -10.59; Au 0.01 5.58 10.85; Au 0.02 2.49 -12.16; Au 0.02 -3.77 12.31"}, "run_times": ["relaxations with the learned potential PET-MAD, which propose the guest's sites, 3 runs (74 to 108 atoms): 121 to 160 s each on 16 vCPUs (AMD EPYC).", "r²SCAN relaxation, 26 runs (74 to 109 atoms): 84 to 260 s each on 8 vCPUs (AMD EPYC).", "r²SCAN single point, with a search for lower electronic states, in the DFT code (108 atoms): 35 s on one H200.", "r²SCAN single point, with a search for lower electronic states, in the DFT code (108 atoms): 167 s on 16 vCPUs (AMD EPYC).", "PBEsol stresses of the perfect crystal, for its lattice, in the DFT code (1 atoms): 5 s on 16 vCPUs (AMD EPYC).", "PBEsol single point, with a search for lower electronic states, in the DFT code, 2 runs (108 atoms): 19 to 21 s each on one H200.", "RPBE stresses of the perfect crystal, for its lattice, in the DFT code (1 atoms): 8 s on 16 vCPUs (AMD EPYC).", "RPBE single point, with a search for lower electronic states, in the DFT code (108 atoms): 16 s on one H200.", "RPBE single point, with a search for lower electronic states, in the DFT code (108 atoms): 17 s on one H100.", "r²SCAN single point, with a search for lower electronic states, in the DFT code, 12 runs (74 to 75 atoms): 434 to 1,054 s each on 8 vCPUs (AMD EPYC).", "PBEsol single point, with a search for lower electronic states, in the DFT code, 5 runs (74 atoms): 197 to 486 s each on 8 vCPUs (AMD EPYC).", "RPBE single point, with a search for lower electronic states, in the DFT code, 5 runs (74 atoms): 201 to 496 s each on 8 vCPUs (AMD EPYC)."]}